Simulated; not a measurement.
{"formula": "Na3ReO4(OH)2", "space_group": "P2_1/m", "property": "band gap", "method": {"name": "HSE06, without phonons or spin–orbit coupling, but for the values that name the coupling", "program": "dft"}, "notes": ["HSE06's band edges were sought on its k-mesh, at points where the ground state's bands lie at or near their edges, and where its own levels pointed to a narrower gap. So a place that symmetry doesn't fix is usually taken from those bands, and is only rough.", "The change that spin–orbit coupling makes to the gap is from HSE06 made self-consistent with it.", "Coordinates of k are in the reciprocal axes of the conventional cell."], "values": {"band_gap_eV": 4.3, "gap_type": "indirect, but nearly direct", "valence_top_at": "zone-boundary point k = (0, 0.5, 0)", "conduction_bottom_at": "near k = (0.5, 0.39, 0)", "least_direct_gap_eV": 4.33, "least_direct_gap_at": "near k = (0.32, 0, −0.03)", "band_gap_with_spin_orbit_eV": 4.26, "gap_type_with_spin_orbit": "indirect", "least_direct_gap_with_spin_orbit_eV": 4.3}, "structure": {"cell": {"a": 5.736, "b": 9.235, "c": 5.844, "beta": 117.02}, "sites": [["Na", "2e", 0.0367, 0.25, 0.4907], ["Na", "4f", 0.4467, 0.0784, 0.2542], ["Re", "2e", 0.7767, 0.25, 0.8807], ["O", "2e", 0.1267, 0.25, 0.0152], ["O", "2e", 0.4659, 0.25, 0.5994], ["O", "4f", 0.1761, 0.5846, 0.3595], ["O", "4f", 0.2654, 0.6076, 0.9379], ["H", "4f", 0.0127, 0.5337, 0.2614]], "relaxed_in": "r²SCAN", "starting_structure": "a guess, made by putting other elements into another crystal's structure, and relaxing or resizing it with learned potentials"}, "ground_state": {"method": "r²SCAN", "program": "dft", "energy_above_hull_meV_per_atom": 0, "band_gap_eV": 3.2, "band_gap_with_spin_orbit_eV": 3.16, "magnetic_order": "none"}, "notes_on_the_results": {"on_the_method": {"known_error": "In our tests on 35 oxides of early transition metals to which it gave over 4 eV, HSE06's gap was always wider than the measured one, mostly an edge of absorption, by 1.0 eV on average."}}, "run_times": {"this_property": ["HSE06 single point with band energies, 2 runs (24 atoms, 18 k-points): 8 s (bands at 3 k-points) and 15 s (bands at 9 k-points) on 16 vCPUs.", "HSE06+SOC single point with band energies (24 atoms, 18 k-points, bands at 3 k-points): 94 s on 32 vCPUs (Intel Xeon).", "Together these used 56 vCPU-minutes."]}}